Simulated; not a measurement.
{"formula": "La2Mo3O12", "space_group": "P-42_1m", "property": "orbital make-up of the electronic states", "method": {"name": "r²SCAN, with Löwdin's projections of the states", "program": "our DFT code", "known_error": "In our tests on 61 crystals, our DFT code and VASP agreed within 0.05 eV on a centre and 1 point on a share nine times in ten, but another choice of orbitals often changes a share by 10 to 60% of itself, and typically moves a centre by 0.1 eV, or by 0.3 for an early metal's d and 0.7 for a metal's p."}, "notes": ["Our DFT code projects the states on free atoms' orbitals, made orthogonal by Löwdin's method, and our own script averages over energy, so counts and shares are approximate.", "A shell's centre is the mean energy of the middle 80% of its filled states, over all its element's atoms, and its marks are the means around their 10% and 90% points. Its count includes its share of the bonds, so a formally empty shell has one too.", "What a shell has below the lowest energy that is counted, as in the 2s bands of N, O and F, is left out, so its count can be short.", "Energies are from the valence-band top, and states are counted down to −12 eV. A shell may have gaps between its marks, so its centre is a mean and needn't be a level. Weight in a distant band can pull a mark far out, and the centre too.", "The shares of the highest filled and the lowest empty state are means over any states that are degenerate with them. Those within 0.3 eV can differ, since a flatter band nearby can outweigh that state.", "The rest of the states lies in shells that aren't named, such as most elements' outer s, or in no orbital, as between the atoms. Most metals' empty p shells aren't projected on, so their neighbours' counts and shares take in part of that weight.", "The d shell of La is wide enough to take in part of the neighbours' states, so its weight in the filled states can be too high.", "The f shell of La is empty in the free atom, so its count is mixed in from other states, and its weight in the filled states depends much on the projection.", "r²SCAN puts the empty f levels of La too low, so their share of the lowest empty states can be too high.", "The remaining notes are on the crystal's structure and ground state.", "In a wide-gap oxide of Ti, V, Nb, Ta, Mo or W, the gap in r²SCAN is typically 0 to 15% below the measured edge of absorption, by our tests."], "structure": {"cell": {"a": 7.67, "c": 10.978}, "sites": [["La", "4e", 0.1911, 0.6911, 0.262], ["Mo", "2a", 0, 0, 0], ["Mo", "4e", 0.2101, 0.7101, 0.6447], ["O", "4e", 0.1984, 0.6984, 0.4854], ["O", "4e", 0.3701, 0.8701, 0.6887], ["O", "8f", 0.0065, 0.7739, 0.7025], ["O", "8f", 0.0419, 0.8174, 0.0931]], "relaxed_in": "r²SCAN", "starting_structure": "a guess, made by putting other elements into another crystal's structure, and relaxing or resizing it with learned potentials"}, "values": {"filled_shells": {"La 5d": {"electrons_per_atom": 1.0, "centre_eV": -2.46, "lower_mark_eV": -3.9, "upper_mark_eV": -0.8}, "La 4f": {"electrons_per_atom": 0.2, "centre_eV": -1.49, "lower_mark_eV": -3.5, "upper_mark_eV": -0.3}, "Mo 4d": {"electrons_per_atom": 3.4, "centre_eV": -3.32, "lower_mark_eV": -3.9, "upper_mark_eV": -2.7}, "O 2p": {"electrons_per_atom": 4.7, "centre_eV": -1.62, "lower_mark_eV": -3.6, "upper_mark_eV": -0.2}}, "shares_within_0.3_eV_of_the_valence_band_top_percent": {"O 2p": 97, "La 5d": 1, "the rest": 2}, "shares_within_0.3_eV_of_the_conduction_band_bottom_percent": {"Mo 4d": 50, "O 2p": 26, "La 5d": 16, "La 4f": 4, "the rest": 4}, "shares_of_the_highest_filled_state_percent": {"O 2p": 97, "La 5d": 1, "the rest": 1}, "shares_of_the_lowest_empty_state_percent": {"Mo 4d": 50, "La 5d": 22, "O 2p": 21, "La 4f": 3, "the rest": 4}}, "ground_state": {"method": "r²SCAN", "program": "our DFT code", "energy_above_hull_meV_per_atom": 16, "magnetic_order": "none"}, "notes_on_the_results": {"notes": ["The remaining notes are on the crystal's structure and ground state.", "The crystal lies 16 meV per atom above another structure of this formula, in space group C2/c."]}, "run_times": {"this_property": ["Our DFT code, r²SCAN single point with density of states (34 atoms, 48 k-points, 320-point k-mesh for the density of states): 87 s on 16 vCPUs (AMD EPYC)."]}}